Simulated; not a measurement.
{"formula": "Ca3PdSi3", "space_group": "C2/m", "property": "plasma frequency and Fermi velocity", "method": {"name": "r²SCAN", "program": "The DFT code and BoltzTraP2 26.3.1", "known_error": "In our tests on 28 metals, its plasma frequencies missed the measured ones by 13% in the median and were mostly too high, most of all in the magnets Fe and FeSn, at 1.7 and 2.6 times the measured."}, "notes": ["BoltzTraP2 interpolated the bands from 614 irreducible k-points. The sums over the Fermi surface are at 300 K, without spin–orbit coupling. The plasma frequency is Drude's, unscreened. All electrons are taken to have one mean free path λ, which isn't calculated. Correlations that make electrons heavier are left out."], "values": {"plasma_frequency_eV": 2.72, "rms_fermi_velocity_1e5_m_per_s": 4.44, "resistivity_times_mean_free_path_1e-16_ohm_m2": 30.6, "lowest_plasma_frequency_eV": 1.81, "highest_plasma_frequency_eV": 3.66, "resistivity_times_mean_free_path_along_best_axis_1e-16_ohm_m2": 18.1, "resistivity_times_mean_free_path_along_worst_axis_1e-16_ohm_m2": 61.6}, "structure": {"cell": {"a": 10.578, "b": 4.396, "c": 13.969, "beta": 111.07}, "sites": [["Ca", "4i", 0.0322, 0, 0.3779], ["Ca", "4i", 0.103, 0, 0.9222], ["Ca", "4i", 0.2473, 0, 0.2314], ["Pd", "4i", 0.2487, 0, 0.5961], ["Si", "4i", 0.3749, 0, 0.4633], ["Si", "4i", 0.3985, 0, 0.9235], ["Si", "4i", 0.4534, 0, 0.7689]], "relaxed_in": "r²SCAN", "starting_structure": "a guess, made by putting other elements into a known structure and scaling its cell"}, "ground_state": {"method": "r²SCAN", "program": "dft", "energy_above_hull_meV_per_atom": 10, "magnetic_order": "none"}, "notes_on_the_results": {"notes": ["The plasma frequency is 3.66 eV along b, 2.36 at 9° from a and 1.81 at 9° from the normal to the ab plane, with a root mean square of 2.72. On their own k-mesh, these sums have 0.31 states per eV and atom at the Fermi level.", "The resistivity times λ is 18.1 × 10⁻¹⁶ Ω m² along b, 37.8 at 9° from the normal to the bc plane and 61.6 at 9° from c, with a harmonic mean of 30.6."]}, "run_times": {"this_property": ["r²SCAN single point with band energies, 5 runs (14 atoms, 144 k-points): from 11 s (bands at 82 k-points) to 30 s (bands at 320 k-points) on 16 vCPUs, summing to 1.8 min.", "BoltzTraP2, band interpolation and Boltzmann transport, 3 runs (14 atoms, 6 bands): from 2 s (82 irreducible k-points) to 3 s (614 irreducible k-points) on 4 vCPUs (AMD EPYC), summing to 7 s.", "Together these used 29 vCPU-minutes."]}}